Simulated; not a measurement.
{"material": "P4₂/mnm MnO₂(100) on I4₁/amd NbBO₄(110)", "family": "junctions of semiconductors and insulators", "design": {"substrate": "NbBO4", "film": "MnO2", "fit": 1}, "method": "One abrupt interface between two stoichiometric slabs in vacuum, at 0 K, with the film strained to the substrate. Indices are on the axes of each space group's standard setting. Each crystal was relaxed beforehand in r²SCAN+rVV10 in VASP. The learned potential PET-MAD ranked its faces and endings, and with D3 chose the arrangement, and but for magnetic metals and some other magnets set the film's thinning and inner displacements and each slab's far face, which DFT holds as they are. r²SCAN+rVV10 in our DFT code (PAW, 480 eV, dipole correction) relaxed up to 6 Å on each side of the interface, and the same atoms of each slab alone, for up to three pairs of endings. The values are those of the pair with the highest work of separation less the cost of its two cuts, which is the potential's less what the bare slabs gain in DFT. Band edges are those of the unstrained bulk crystals in HSE06, plus any spin–orbit shift from r²SCAN in VASP, lined up by the atoms' potentials in each slab's middle, and followed to the interface along any field there.", "check_against_measurements": {"summary": "The valence offsets were compared with published measurements on 103 pairs, whatever face was measured, and the conduction offsets on 40, many of them derived from measured gaps. They were 0.91 and 0.93 eV off (root mean square). Half of the valence offsets were within 0.38 eV, but 19 missed by over 1 eV, and the worst by 3.9 eV. Sorted afterwards, those with a face that is said to be made neutral by a partly filled plane, or with a warning of a field, did no better than predicting no change, and those with a gap of over 6 eV were about 1.2 eV off. The work and the dipole are unchecked. About a fifth of the library was added after this comparison: most of its magnets, ordered alloys and semimetals, every crystal of over 24 atoms, and those with Pr, Nd or a noble gas.", "properties": {"valence offset": {"bar": "missed, with a mean error in a change of 0.92 eV, against a bar of 0.35 and 1.76 for predicting no change", "least_change_taken_as_resolved": "0.95 eV"}, "conduction offset": {"bar": "missed, with a mean error in a change of 0.70 eV, against a bar of 0.35 and 1.42 for predicting no change", "least_change_taken_as_resolved": "0.95 eV"}}}, "warnings": ["HSE06 can miss a magnet's gap by over 1 eV. It makes those of iron(III)'s and chromium(III)'s oxides too wide, and those of manganese(II)'s compounds too narrow.", "Nothing tests how far the two crystals would react in time, or whether this interface could be grown. Other faces, endings or oxygen contents can give very different values."], "caution": "Some of these results are doubtful; see the notes after them.", "substrate": {"formula": "NbBO4", "space_group": "I4_1/amd", "lattice_lengths_A": [6.216, 6.216, 5.482], "face": "(110)", "cells_in_the_ending": 1, "outer_planes_before_relaxing": "O₂, NbB at 0.8 Å, O₂ at 1.6 Å, O₂ at 2.2 Å", "on_the_relaxed_bare_face": "each element's outermost atom lies at a depth of 0.0 Å for O, 0.7 Å for B and 1.3 Å for Nb", "hse06_gap_eV": 4.3, "r2scan_rvv10_gap_without_spin_orbit_coupling_eV": 3.18, "spin_orbit_coupling_included": true, "bare_ionisation_energy_eV": 9.01, "bare_electron_affinity_eV": 4.71}, "film": {"formula": "MnO2", "space_group": "P4_2/mnm", "lattice_lengths_A": [4.381, 4.381, 2.862], "face": "(100)", "cells_in_the_ending": 1, "outer_planes_before_relaxing": "O, Mn at 0.9 Å, O at 1.7 Å, O at 2.2 Å", "on_the_relaxed_bare_face": "each element's outermost atom lies at a depth of 0.0 Å for O and 1.0 Å for Mn", "space_group_note": "The group is that without the spins. The cell was relaxed in a magnetic order of lower symmetry.", "note": "The lattice lengths are the unstrained crystal's, and the bare levels the strained film's.", "hse06_gap_eV": 1.77, "r2scan_rvv10_gap_without_spin_orbit_coupling_eV": 0.38, "spin_orbit_coupling_included": false, "bare_ionisation_energy_eV": 8.72, "bare_electron_affinity_eV": 6.95}, "fit": "2 cells of MnO₂(100) on 1 of NbBO₄(110), with [011] along [1-1-1], in 24.1 Å² and 108 atoms; the film is strained by +0.3% and −4.2% in the plane and +1.5% along its normal", "values": {"valence_offset_eV": 0.59, "conduction_offset_eV": -1.94, "work_of_separation_J_per_m2": 1.94, "shortest_distance_across_A": 1.81, "interface_dipole_eV": 0.3, "alignment": "straddling (type I), with the lower conduction edge in MnO₂ and the higher valence edge in MnO₂"}, "standard_errors": {}, "definitions": {"valence_offset_eV": "The film's valence edge less the substrate's.", "conduction_offset_eV": "The film's conduction edge less the substrate's.", "work_of_separation_J_per_m2": "The energy to part the interface into two relaxed slabs, with the film still strained.", "shortest_distance_across_A": "The shortest distance between an atom of the substrate and one of the film.", "interface_dipole_eV": "How far joining raises the film's levels against the substrate's, from where a common vacuum level puts them."}, "search": ["the learned potential PET-MAD, with D3's dispersion, relaxed 32 placings, and has a work of separation of 1.27 J/m² for this one", "NbBO₄ ends, before relaxing and in one cell of its face, in O₂, NbB at 0.8 Å, O₂ at 1.6 Å, O₂ at 2.2 Å", "MnO₂ ends, before relaxing and in one cell of its face, in O, Mn at 0.9 Å, O at 1.7 Å, O at 2.2 Å", "the potential has no spin, and was given Ge in place of Mn"], "other_endings": [], "bonding": "shortest distance across 1.81 Å (O–Nb, the film's atom first); contacts within 1.17 times their covalent radii and 0.7 Å of both atoms' shortest: O–Nb 8.3 per nm² at 1.81–1.98 Å, Mn–O 12.4 per nm² at 1.96–2.01 Å", "magnetism": ["bulk MnO₂ is antiferromagnetic, with 2.7 µB on Mn, which came lowest from 7 collinear starts in VASP's r²SCAN before it was relaxed, by 5 meV for each magnetic atom; longer and non-collinear orders weren't tried, and the real crystal's may differ", "in our DFT code's spheres, which differ from VASP's, its magnetic atoms nearest the interface have 2.3 µB on Mn, against 2.3 µB on Mn at the bare face; inside the slab they have 2.3 µB on Mn", "MnO₂'s cells are counted as magnetic ones, and its slab's moments needn't cancel", "with spins started as in the bulk, the joined cell has 0.0 µB, and its parts 0.0"], "moments_of_the_structures_atoms_bohr_magnetons": [-0.0, -0.0, 0.0, 0.0, -0.0, -0.0, -0.0, -0.0, 0.0, 0.0, -0.0, -0.0, -0.0, -0.0, 0.0, 0.0, -0.0, -0.0, -0.0, -0.0, 0.0, -0.0, 0.0, 0.0, -0.0, -0.0, 0.0, 0.0, 0.0, 0.0, 0.0, -0.0, 0.0, -0.0, 0.0, 0.0, 0.0, 0.0, 0.0, 0.0, 0.0, 0.0, 0.01, -0.0, 0.01, 0.0, 0.05, -0.0, -0.05, -2.34, -0.06, 0.06, 2.32, 0.08, -0.08, -2.33, -0.08, 0.08, 2.33, 0.08, -0.08, -2.32, -0.08, 0.08, 2.32, 0.08, -0.08, -2.32, -0.08, 0.08, 2.32, 0.07, -0.06, -2.31, -0.05, 0.07, 2.26, 0.07, -0.05, -2.34, -0.06, 0.06, 2.32, 0.08, -0.08, -2.33, -0.08, 0.08, 2.33, 0.08, -0.08, -2.32, -0.08, 0.08, 2.32, 0.08, -0.08, -2.32, -0.08, 0.08, 2.32, 0.07, -0.08, -2.32, -0.09, 0.05, 2.34, 0.05], "structure": {"cell_A": [[5.18, 0.0, 0.0], [-2.279, 4.652, 0.0], [0.0, 0.0, 53.76]], "symbols": "O O Nb B O O O O Nb B O O O O Nb B O O O O Nb B O O O O Nb B O O O O Nb B O O O O Nb B O O O O Nb B O O O Mn O O Mn O O Mn O O Mn O O Mn O O Mn O O Mn O O Mn O O Mn O O Mn O O Mn O O Mn O O Mn O O Mn O O Mn O O Mn O O Mn O O Mn O O Mn O O Mn O", "substrate_atoms": 48, "positions_from_the_learned_potential_A": [[3.9, 1.04, 7.02], [-0.98, 3.6, 7.01], [2.59, 0.0, 7.99], [4.04, 2.32, 7.77], [2.8, 2.06, 8.63], [0.09, 2.6, 8.65], [1.19, 0.37, 9.35], [1.71, 4.28, 9.35], [1.45, 2.33, 10.11], [5.18, 0.0, 10.14], [-0.15, 1.22, 10.91], [3.06, 3.43, 10.91], [0.47, 3.43, 11.53], [2.43, 1.23, 11.52], [4.04, 2.33, 12.31], [0.31, 4.65, 12.31], [-0.86, 4.25, 13.1], [3.76, 0.4, 13.1], [2.62, 2.72, 13.72], [0.28, 1.93, 13.72], [-2.28, 4.65, 14.51], [1.45, 2.33, 14.51], [1.29, 3.55, 15.29], [1.61, 1.1, 15.29], [4.2, 1.1, 15.92], [-1.3, 3.55, 15.92], [2.59, 0.0, 16.7], [4.04, 2.33, 16.7], [2.87, 1.93, 17.49], [0.03, 2.72, 17.49], [1.17, 0.4, 18.12], [1.73, 4.25, 18.12], [1.45, 2.33, 18.9], [-2.28, 4.65, 18.9], [-0.16, 1.22, 19.69], [3.07, 3.42, 19.67], [0.49, 3.41, 20.32], [2.45, 1.21, 20.27], [4.03, 2.32, 21.11], [2.6, 0.0, 21.08], [-0.87, 4.27, 21.83], [3.73, 0.43, 21.9], [2.51, 2.78, 22.42], [0.25, 1.94, 22.57], [-2.22, 4.61, 23.29], [1.42, 2.39, 23.31], [1.25, 3.59, 24.18], [1.7, 1.15, 24.08], [1.68, 1.13, 46.75], [0.5, 0.25, 45.75], [0.31, 1.99, 44.98], [-0.77, 4.27, 44.33], [-0.7, 2.62, 43.52], [4.49, 1.0, 42.65], [1.89, 1.0, 42.14], [0.45, 0.28, 41.26], [0.49, 1.87, 40.34], [-0.65, 4.19, 39.95], [-0.69, 2.61, 39.04], [4.46, 1.03, 38.12], [1.87, 1.03, 37.73], [0.45, 0.28, 36.82], [0.49, 1.87, 35.9], [-0.65, 4.19, 35.51], [-0.69, 2.61, 34.59], [4.46, 1.03, 33.67], [1.87, 1.03, 33.29], [0.45, 0.28, 32.37], [0.49, 1.87, 31.45], [-0.65, 4.19, 31.06], [-0.69, 2.61, 30.15], [4.48, 0.99, 29.25], [1.87, 1.02, 28.78], [0.43, 0.28, 27.93], [0.44, 1.88, 26.99], [-0.5, 4.2, 26.53], [-0.81, 2.56, 25.84], [4.41, 1.04, 24.81], [3.13, 3.46, 46.75], [1.95, 2.58, 45.75], [1.76, 4.31, 44.98], [2.96, 1.95, 44.33], [3.03, 0.29, 43.52], [0.76, 3.32, 42.65], [3.34, 3.33, 42.14], [1.9, 2.61, 41.26], [1.94, 4.19, 40.34], [3.08, 1.87, 39.95], [3.04, 0.28, 39.04], [0.73, 3.35, 38.12], [3.32, 3.35, 37.73], [1.9, 2.61, 36.82], [1.94, 4.19, 35.9], [3.08, 1.87, 35.51], [3.04, 0.28, 34.59], [0.73, 3.35, 33.67], [3.32, 3.35, 33.29], [1.9, 2.61, 32.37], [1.94, 4.19, 31.45], [3.08, 1.87, 31.06], [3.04, 0.28, 30.15], [0.76, 3.33, 29.25], [3.4, 3.29, 28.77], [1.88, 2.64, 27.9], [2.0, 4.19, 26.98], [2.91, 1.84, 26.5], [2.81, 0.36, 25.29], [-1.31, 3.45, 24.4]], "relaxed_positions_A": [[3.9, 1.04, 7.02], [-0.98, 3.6, 7.01], [2.59, 0.0, 7.99], [4.04, 2.32, 7.77], [2.8, 2.06, 8.63], [0.09, 2.6, 8.65], [1.19, 0.37, 9.35], [1.71, 4.28, 9.35], [1.45, 2.33, 10.11], [5.18, 0.0, 10.14], [-0.15, 1.22, 10.91], [3.06, 3.43, 10.91], [0.47, 3.43, 11.53], [2.43, 1.23, 11.52], [4.04, 2.33, 12.31], [0.31, 4.65, 12.31], [-0.86, 4.25, 13.1], [3.76, 0.4, 13.1], [2.62, 2.72, 13.72], [0.28, 1.93, 13.72], [-2.28, 4.65, 14.51], [1.45, 2.33, 14.51], [1.29, 3.55, 15.29], [1.61, 1.1, 15.29], [4.2, 1.1, 15.92], [-1.3, 3.55, 15.92], [2.59, 0.0, 16.7], [4.04, 2.33, 16.7], [2.87, 1.93, 17.49], [0.03, 2.72, 17.49], [1.17, 0.4, 18.12], [1.73, 4.25, 18.12], [1.45, 2.33, 18.9], [-2.28, 4.65, 18.9], [-0.15, 1.23, 19.71], [3.07, 3.42, 19.69], [0.49, 3.41, 20.32], [2.46, 1.22, 20.29], [4.02, 2.32, 21.13], [2.62, -0.0, 21.08], [-0.85, 4.26, 21.83], [3.72, 0.44, 21.93], [2.46, 2.83, 22.5], [0.28, 1.96, 22.56], [-2.16, 4.67, 23.24], [1.42, 2.32, 23.43], [0.86, 3.3, 24.52], [1.77, 1.06, 24.1], [1.69, 1.15, 46.6], [0.51, 0.27, 45.6], [0.33, 2.0, 44.83], [-0.75, 4.29, 44.19], [-0.68, 2.63, 43.37], [4.5, 1.02, 42.5], [1.91, 1.02, 42.0], [0.47, 0.3, 41.12], [0.51, 1.89, 40.2], [-0.63, 4.21, 39.81], [-0.67, 2.63, 38.89], [4.47, 1.04, 37.98], [1.88, 1.04, 37.59], [0.47, 0.3, 36.67], [0.51, 1.89, 35.75], [-0.63, 4.21, 35.37], [-0.67, 2.63, 34.45], [4.47, 1.04, 33.53], [1.88, 1.04, 33.14], [0.47, 0.3, 32.23], [0.51, 1.89, 31.31], [-0.63, 4.21, 30.92], [-0.67, 2.63, 30.0], [4.51, 1.01, 29.1], [1.91, 1.02, 28.72], [0.47, 0.29, 27.8], [0.51, 1.88, 26.89], [-0.59, 4.22, 26.55], [-0.62, 2.64, 25.61], [4.39, 1.07, 24.65], [3.14, 3.48, 46.6], [1.97, 2.6, 45.6], [1.78, 4.33, 44.83], [2.98, 1.97, 44.19], [3.05, 0.31, 43.37], [0.77, 3.34, 42.5], [3.36, 3.34, 42.0], [1.92, 2.63, 41.12], [1.96, 4.21, 40.2], [3.1, 1.88, 39.81], [3.06, 0.3, 38.89], [0.74, 3.37, 37.98], [3.33, 3.37, 37.59], [1.92, 2.63, 36.67], [1.96, 4.21, 35.75], [3.1, 1.88, 35.37], [3.06, 0.3, 34.45], [0.74, 3.37, 33.53], [3.33, 3.37, 33.14], [1.92, 2.63, 32.23], [1.96, 4.21, 31.31], [3.1, 1.88, 30.92], [3.06, 0.3, 30.0], [0.77, 3.34, 29.1], [3.36, 3.33, 28.7], [1.92, 2.63, 27.79], [1.94, 4.24, 26.85], [3.07, 1.9, 26.48], [2.99, 0.34, 25.53], [-1.7, 3.46, 24.52]], "largest_force_eV_per_A": 0.07}, "notes_on_the_results": {"warnings": ["The joined cell has rearranged, moving an atom of O in MnO₂ by 2.4 Å, and another search could end elsewhere.", "The crystals have begun to react or mix, and the values include that. These atoms have lost at least half of their shortest bonds to their own crystal, and are bonded to the other: 1 O of MnO₂ (from Mn to Nb)."]}, "run_times": ["structure search with the learned potential PET-MAD and D3 (108 atoms): 308 s on 16 vCPUs (AMD EPYC).", "r²SCAN+rVV10 potentials and edges of a bulk crystal in our DFT code, 2 runs (6 to 12 atoms): 6 to 7 s each on 16 vCPUs (AMD EPYC).", "HSE06 band edges of a bulk crystal in our DFT code, 2 runs (6 to 12 atoms): 11 to 12 s each on 16 vCPUs (AMD EPYC).", "r²SCAN+rVV10 relaxation of a slab in our DFT code, 3 runs (48 to 108 atoms): 52 to 1,342 s each on 16 vCPUs (AMD EPYC, Intel Xeon).", "r²SCAN+rVV10 single point of a slab in our DFT code, 3 runs (48 to 108 atoms): 27 to 397 s each on 16 vCPUs (AMD EPYC)."]}